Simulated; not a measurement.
{"series": "Diffusion of Ir along interfaces of Ru (hcp)", "what_changes": "the liner or cap", "about": "These values are gathered from the members' own records, and the series may have further members that aren't given here. A pair of members is compared in the methods that have both. The methods disagree on it if two put it in opposite orders, each by more than any stated margin, and it's otherwise too close to tell if one is within that margin. Signs are counted likewise. A percentage is null where the mean size is within the margin. Agreement between methods doesn't show that they're right.", "quantities": [{"quantity": "activation energy in the easiest direction, in eV", "methods_and_checks": ["r²SCAN forms and saddles in the DFT code, from a learned potential's search, with the other methods as single points on those structures, scaled to their own lattices. They're at 0 K, with one defect in a small periodic cell. Each activation energy counts from the lowest state in its own cell, so an interface that binds the mover can have a higher one than the crystal and still carry more. H, B, C, N and O were made to travel only as interstitials. Guests weren't tried inside the liner or cap. This sort missed its lab check, of activation energies along wires' interfaces. Differences between liners or caps were off by 0.39 eV, or 128% of their measured size. Real liners and caps are often amorphous, and ours are crystals."], "members": [{"member": "coincidence interface of Ru(0001) with Ti-terminated TiN(111)", "r²SCAN": 4.15, "PBEsol": 4.46, "RPBE": 3.9}, {"member": "coincidence interface of Ru(0001) with β-Si3N4(0001)", "r²SCAN": 3.9, "PBEsol": 4.15, "RPBE": 3.73}], "agreement": {"margin": 0.05, "all methods": {"on_each_member's_sign": {"agree": 2, "disagree": 0}, "on_each_pair's_order": {"agree": 1, "disagree": 0}}, "PBEsol against r²SCAN": {"on_each_member's_sign": {"agree": 2, "disagree": 0}, "on_each_pair's_order": {"agree": 1, "disagree": 0}, "mean_difference": 0.28, "mean_absolute_difference_as_percent_of_the_mean_size": 7.0, "mean_absolute_difference_in_changes_between_members_as_percent_of_their_mean_size": 24.0}, "RPBE against r²SCAN": {"on_each_member's_sign": {"agree": 2, "disagree": 0}, "on_each_pair's_order": {"agree": 1, "disagree": 0}, "mean_difference": -0.21, "mean_absolute_difference_as_percent_of_the_mean_size": 5.2, "mean_absolute_difference_in_changes_between_members_as_percent_of_their_mean_size": 32.0}}}, {"quantity": "segregation energy of the lowest state, in eV (negative where it's bound)", "methods_and_checks": ["r²SCAN forms and saddles in the DFT code, from a learned potential's search, with the other methods as single points on those structures, scaled to their own lattices. They're at 0 K, with one defect in a small periodic cell. Each activation energy counts from the lowest state in its own cell, so an interface that binds the mover can have a higher one than the crystal and still carry more. H, B, C, N and O were made to travel only as interstitials. Guests weren't tried inside the liner or cap. This sort missed its lab check, of activation energies along wires' interfaces. Differences between liners or caps were off by 0.39 eV, or 128% of their measured size. Real liners and caps are often amorphous, and ours are crystals."], "members": [{"member": "coincidence interface of Ru(0001) with Ti-terminated TiN(111)", "r²SCAN": -0.31, "PBEsol": -0.29, "RPBE": -0.28}, {"member": "coincidence interface of Ru(0001) with β-Si3N4(0001)", "r²SCAN": -0.3, "PBEsol": -0.22, "RPBE": -0.25}], "agreement": {"margin": 0.05, "all methods": {"on_each_member's_sign": {"agree": 2, "disagree": 0}, "on_each_pair's_order": {"agree": 0, "disagree": 0, "too_close_to_tell": 1}}, "PBEsol against r²SCAN": {"on_each_member's_sign": {"agree": 2, "disagree": 0}, "on_each_pair's_order": {"agree": 0, "disagree": 0, "too_close_to_tell": 1}, "mean_difference": 0.05, "mean_absolute_difference_as_percent_of_the_mean_size": 16.4, "mean_absolute_difference_in_changes_between_members_as_percent_of_their_mean_size": null}, "RPBE against r²SCAN": {"on_each_member's_sign": {"agree": 2, "disagree": 0}, "on_each_pair's_order": {"agree": 0, "disagree": 0, "too_close_to_tell": 1}, "mean_difference": 0.04, "mean_absolute_difference_as_percent_of_the_mean_size": 13.1, "mean_absolute_difference_in_changes_between_members_as_percent_of_their_mean_size": null}}}, {"quantity": "activation energy in the easiest direction less the perfect crystal's, in eV", "methods_and_checks": ["r²SCAN forms and saddles in the DFT code, from a learned potential's search, with the other methods as single points on those structures, scaled to their own lattices. They're at 0 K, with one defect in a small periodic cell. Each activation energy counts from the lowest state in its own cell, so an interface that binds the mover can have a higher one than the crystal and still carry more. H, B, C, N and O were made to travel only as interstitials. Guests weren't tried inside the liner or cap. This sort missed its lab check, of activation energies along wires' interfaces. Differences between liners or caps were off by 0.39 eV, or 128% of their measured size. Real liners and caps are often amorphous, and ours are crystals."], "members": [{"member": "coincidence interface of Ru(0001) with Ti-terminated TiN(111)", "r²SCAN": -1.24, "PBEsol": -1.24, "RPBE": -1.12}, {"member": "coincidence interface of Ru(0001) with β-Si3N4(0001)", "r²SCAN": -1.49, "PBEsol": -1.55, "RPBE": -1.29}], "agreement": {"margin": 0.05, "all methods": {"on_each_member's_sign": {"agree": 2, "disagree": 0}, "on_each_pair's_order": {"agree": 1, "disagree": 0}}, "PBEsol against r²SCAN": {"on_each_member's_sign": {"agree": 2, "disagree": 0}, "on_each_pair's_order": {"agree": 1, "disagree": 0}, "mean_difference": -0.03, "mean_absolute_difference_as_percent_of_the_mean_size": 2.2, "mean_absolute_difference_in_changes_between_members_as_percent_of_their_mean_size": 24.0}, "RPBE against r²SCAN": {"on_each_member's_sign": {"agree": 2, "disagree": 0}, "on_each_pair's_order": {"agree": 1, "disagree": 0}, "mean_difference": 0.16, "mean_absolute_difference_as_percent_of_the_mean_size": 11.7, "mean_absolute_difference_in_changes_between_members_as_percent_of_their_mean_size": 32.0}}}, {"quantity": "activation energy of that mover's dilute flux in the easiest direction less the perfect crystal's, in eV (with the segregation energy counted)", "methods_and_checks": ["r²SCAN forms and saddles in the DFT code, from a learned potential's search, with the other methods as single points on those structures, scaled to their own lattices. They're at 0 K, with one defect in a small periodic cell. Each activation energy counts from the lowest state in its own cell, so an interface that binds the mover can have a higher one than the crystal and still carry more. H, B, C, N and O were made to travel only as interstitials. Guests weren't tried inside the liner or cap. This sort missed its lab check, of activation energies along wires' interfaces. Differences between liners or caps were off by 0.39 eV, or 128% of their measured size. Real liners and caps are often amorphous, and ours are crystals."], "members": [{"member": "coincidence interface of Ru(0001) with Ti-terminated TiN(111)", "r²SCAN": -1.56, "PBEsol": -1.53, "RPBE": -1.4}, {"member": "coincidence interface of Ru(0001) with β-Si3N4(0001)", "r²SCAN": -1.8, "PBEsol": -1.77, "RPBE": -1.54}], "agreement": {"margin": 0.05, "all methods": {"on_each_member's_sign": {"agree": 2, "disagree": 0}, "on_each_pair's_order": {"agree": 1, "disagree": 0}}, "PBEsol against r²SCAN": {"on_each_member's_sign": {"agree": 2, "disagree": 0}, "on_each_pair's_order": {"agree": 1, "disagree": 0}, "mean_difference": 0.03, "mean_absolute_difference_as_percent_of_the_mean_size": 1.8, "mean_absolute_difference_in_changes_between_members_as_percent_of_their_mean_size": 0.0}, "RPBE against r²SCAN": {"on_each_member's_sign": {"agree": 2, "disagree": 0}, "on_each_pair's_order": {"agree": 1, "disagree": 0}, "mean_difference": 0.21, "mean_absolute_difference_as_percent_of_the_mean_size": 12.5, "mean_absolute_difference_in_changes_between_members_as_percent_of_their_mean_size": 41.7}}}]}